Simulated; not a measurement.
{"material": "Pm-3m LaCd(110) on Ia-3 Sc₂O₃(110)", "family": "metals on semiconductors and insulators", "design": {"substrate": "Sc2O3", "film": "LaCd", "fit": 1}, "method": "One abrupt interface between two stoichiometric slabs in vacuum, at 0 K, with the film strained to the substrate. Indices are on the axes of each space group's standard setting. Each crystal was relaxed beforehand in r²SCAN+rVV10 in VASP. The learned potential PET-MAD ranked its faces and endings, and with D3 chose the arrangement, and but for magnetic metals and some other magnets set the film's thinning and inner displacements and each slab's far face, which DFT holds as they are. r²SCAN+rVV10 in our DFT code (PAW, 480 eV, dipole correction) relaxed up to 6 Å on each side of the interface, and the same atoms of each slab alone, for up to three pairs of endings. The values are those of the pair with the highest work of separation less the cost of its two cuts, which is the potential's less what the bare slabs gain in DFT. Band edges are those of the unstrained bulk crystals in HSE06, plus any spin–orbit shift from r²SCAN in VASP, lined up by the atoms' potentials in each slab's middle, and followed to the interface along any field there.", "check_against_measurements": {"summary": "The barriers were compared with published measurements on 249 pairs, whatever face was measured and with a pair's two barriers related by its measured gap, and were 0.45 eV off for electrons and 0.53 for holes (root mean square), with the largest misses on wide gaps. Their differences between two substrates under one metal beat predicting none, though for electrons only narrowly without the gaps of over 5 eV, but those between two metals on one substrate didn't: they were 0.44 eV off against 0.38, though 70% of those measured at 0.2 eV or more had the right sign. The works were compared with those of 62 pairs, mostly from liquid drops on ceramics or glass and then raised by 28% (the median by which the solid metals' calculated surface energies exceed their liquids' measured surface tensions), and were 0.76 J/m² too high on average, most of all on nitrides, SiC and diamond, and their differences were worse than predicting none (1.04 against 0.54 J/m²). The dipole is unchecked. Where two metals' barriers were calculated to differ by 0.65 eV or more, the measured difference was typically a third of that, so a ranking of metals is the calculation's, and may not hold in real contacts. The 25 electron barriers that were calculated at 0.6 eV or less, with 1.5 eV or more for holes, were 0.5 eV too low on average. About a fifth of the library was added after this comparison: most of its magnets, ordered alloys and semimetals, every crystal of over 24 atoms, and those with Pr, Nd or a noble gas. Eleven electron barriers with those metals, seven of them Cr's, were then 0.77 eV off, or 0.43 without Cr on BN, which was 2.2 eV too low. Three more were stopped unfinished.", "properties": {"electron barrier": {"bar": "missed, with an error in a change of substrate of 0.63 eV, against a bar of 0.40 and 1.31 for predicting no change", "least_change_taken_as_resolved": "0.65 eV"}, "hole barrier": {"bar": "missed, with an error in a change of substrate of 0.80 eV, against a bar of 0.40 and 1.71 for predicting no change", "least_change_taken_as_resolved": "0.8 eV"}}, "failed": {"a barrier's change between two metals on one substrate": "an error of 0.44 eV, against a bar of 0.40 and 0.38 for predicting no change", "work of separation": "an error in a change of 1.04 J/m², against a bar of 0.45 and 0.54 for predicting no change"}}, "known_limit": "Against measurements of liquid metals on crystals with a gap, this method's works of separation did worse than predicting no change. They are those of ideal, clean faces, and can be many times the measured ones, above all on diamond, SiC and nitrides.", "warnings": ["Only those faces of Sc₂O₃ that have small cells were tried, so it may have one of lower energy.", "Nothing tests how far the two crystals would react in time, or whether this interface could be grown. Other faces, endings or oxygen contents can give very different values."], "caution": "Some of these results are doubtful; see the notes after them.", "substrate": {"formula": "Sc2O3", "space_group": "Ia-3", "lattice_lengths_A": [9.841, 9.841, 9.841], "face": "(110)", "cells_in_the_ending": 1, "outer_planes_before_relaxing": "ScO₃, Sc₃O₂ at 0.4 Å, O at 0.6 Å, Sc₃O₃ at 2.0 Å", "on_the_relaxed_bare_face": "each element's outermost atom lies at a depth of 0.0 Å for O and 0.3 Å for Sc", "hse06_gap_eV": 5.69, "r2scan_rvv10_gap_without_spin_orbit_coupling_eV": 4.42, "spin_orbit_coupling_included": false, "bare_ionisation_energy_eV": 6.65, "bare_electron_affinity_eV": 0.97}, "film": {"formula": "LaCd", "space_group": "Pm-3m", "lattice_lengths_A": [3.905, 3.905, 3.905], "face": "(110)", "cells_in_the_ending": 1, "outer_planes_before_relaxing": "LaCd, LaCd at 2.8 Å", "on_the_relaxed_bare_face": "each element's outermost atom lies at a depth of 0.0 Å for La and 0.0 Å for Cd", "note": "The lattice lengths are the unstrained crystal's, and the bare levels the strained film's.", "bare_work_function_eV": 3.26}, "fit": "6 cells of LaCd(110) on 2 of Sc₂O₃(110), with [1-12] along [001], in 137.0 Å² and 300 atoms; the film is strained by +2.9% and +2.9% in the plane and −2.8% along its normal", "values": {"electron_barrier_eV": 1.19, "hole_barrier_eV": 4.49, "work_of_separation_J_per_m2": 1.27, "shortest_distance_across_A": 2.32, "interface_dipole_eV": 1.1}, "standard_errors": {}, "definitions": {"electron_barrier_eV": "The substrate's conduction edge less the Fermi level.", "hole_barrier_eV": "The Fermi level less the substrate's valence edge.", "work_of_separation_J_per_m2": "The energy to part the interface into two relaxed slabs, with the film still strained.", "shortest_distance_across_A": "The shortest distance between an atom of the substrate and one of the film.", "interface_dipole_eV": "How far joining raises the film's levels against the substrate's, from where a common vacuum level puts them."}, "search": ["the learned potential PET-MAD, with D3's dispersion, relaxed 32 placings of 2 pairs of endings, and has a work of separation of 1.44 J/m² for this one", "Sc₂O₃ ends, before relaxing and in one cell of its face, in ScO₃, Sc₃O₂ at 0.4 Å, O at 0.6 Å, Sc₃O₃ at 2.0 Å", "LaCd ends, before relaxing and in one cell of its face, in LaCd, LaCd at 2.8 Å"], "other_endings": ["in the same DFT with Sc₂O₃ ending in Sc₃O₃, ScO₃ at 0.4 Å, ScO₃ at 1.8 Å, Sc₃O₂ at 2.1 Å, which ranks 0.04 J/m² behind: electron barrier 1.13 eV, hole barrier 4.55 eV, dipole +1.31 eV and work of separation 1.23 J/m², with a bare ionisation energy of 6.50 eV for Sc₂O₃ and La–O nearest across (its joined cell's furthest atom, of La, moved 0.86 Å; less sure, for a slab that may have changed form)"], "bonding": "shortest distance across 2.32 Å (La–O, the film's atom first); contacts within 1.17 times their covalent radii and 0.7 Å of both atoms' shortest: La–O 5.8 per nm² at 2.32–2.48 Å, Cd–Sc 5.1 per nm² at 3.04–3.40 Å", "structure": {"cell_A": [[5.682, 8.035, 0.0], [-11.364, 8.035, 0.0], [0.0, 0.0, 46.08]], "symbols": "Sc O O O Sc Sc O O O Sc O Sc O O Sc Sc O Sc O O Sc O O O Sc Sc O O O Sc O Sc O O Sc Sc O Sc O O Sc O O O Sc Sc O O O Sc O Sc O O Sc Sc O Sc O O Sc O O O Sc Sc O O O Sc O Sc O O Sc Sc O Sc O O Sc O O O Sc Sc O O O Sc O Sc O O Sc Sc O Sc O O Sc O O O Sc Sc O O O Sc O Sc O O Sc Sc O Sc O O Sc O O O Sc Sc O O O Sc O Sc O O Sc Sc O Sc O O Sc O O O Sc Sc O O O Sc O Sc O O Sc Sc O Sc O O Sc O O O Sc Sc O O O Sc O Sc O O Sc Sc O Sc O O Sc O O O Sc Sc O O O Sc O Sc O O Sc Sc O Sc O O Sc O O O Sc Sc O O O Sc O Sc O O Sc Sc O Sc O O Sc O O O Sc Sc O O O Sc O Sc O O Sc Sc O Sc O O La Cd La Cd La Cd La Cd La Cd La Cd La Cd La Cd La Cd La Cd La Cd La Cd La Cd La Cd La Cd La Cd La Cd La Cd La Cd La Cd La Cd La Cd La Cd La Cd La Cd La Cd La Cd La Cd La Cd La Cd", "substrate_atoms": 240, "positions_from_the_learned_potential_A": [[-6.74, 10.98, 6.95], [0.31, 6.83, 6.83], [0.88, 1.27, 6.83], [-6.11, 9.03, 6.92], [-4.04, 9.32, 7.13], [1.64, 5.37, 7.11], [4.83, 7.36, 7.19], [-4.84, 11.33, 7.14], [-7.8, 12.74, 6.99], [-1.62, 7.32, 7.28], [0.82, 4.05, 8.31], [-7.28, 8.19, 8.33], [-7.83, 10.31, 8.47], [-4.99, 13.75, 8.62], [1.43, 2.04, 8.63], [-7.04, 14.06, 8.57], [2.2, 6.37, 8.74], [-1.22, 3.91, 8.93], [-3.48, 9.86, 9.0], [-9.35, 8.08, 8.99], [1.65, 4.88, 10.2], [4.86, 7.3, 10.25], [-6.51, 8.75, 10.23], [-7.59, 12.83, 10.32], [-7.3, 10.77, 10.44], [-1.64, 6.75, 10.42], [-5.27, 11.19, 10.5], [1.9, 2.85, 10.58], [-0.4, 5.02, 10.58], [-4.48, 9.17, 10.67], [-0.67, 7.93, 11.81], [4.06, 6.17, 11.89], [1.9, 5.99, 11.89], [-0.41, 2.16, 12.06], [-1.42, 4.02, 12.14], [-7.1, 8.04, 12.14], [-5.27, 13.92, 12.21], [-9.74, 9.9, 12.38], [-7.58, 10.08, 12.38], [-5.01, 8.14, 12.46], [-1.22, 6.89, 13.63], [-5.27, 11.06, 13.71], [-7.58, 13.25, 13.72], [-0.41, 4.89, 13.79], [1.62, 5.31, 13.88], [-4.06, 9.33, 13.88], [1.9, 3.25, 13.97], [0.82, 7.31, 14.03], [-10.55, 8.76, 14.04], [-7.31, 11.19, 14.12], [3.66, 8.03, 15.29], [-4.46, 12.2, 15.37], [-2.17, 6.26, 15.37], [-7.85, 9.71, 15.54], [4.26, 6.03, 15.62], [1.42, 2.01, 15.62], [-0.67, 2.34, 15.69], [1.62, 7.89, 15.86], [2.17, 5.8, 15.86], [-6.5, 12.06, 15.94], [-4.06, 8.9, 17.11], [2.02, 3.29, 17.19], [-0.82, 4.74, 17.2], [-10.43, 8.8, 17.26], [-1.62, 6.74, 17.35], [-7.31, 10.76, 17.35], [0.41, 7.17, 17.44], [4.74, 6.84, 17.51], [-6.09, 9.03, 17.52], [1.22, 5.17, 17.6], [-6.35, 11.95, 18.77], [1.22, 2.15, 18.85], [-3.78, 10.0, 18.85], [2.43, 6.17, 19.02], [-7.1, 8.04, 19.09], [-1.42, 4.02, 19.09], [-8.11, 9.9, 19.17], [-6.9, 13.92, 19.34], [-1.9, 6.07, 19.34], [0.67, 4.12, 19.42], [-6.9, 10.91, 20.59], [0.41, 7.04, 20.67], [-10.43, 9.24, 20.68], [-6.09, 8.9, 20.74], [-4.06, 9.33, 20.83], [1.62, 5.31, 20.83], [4.74, 7.27, 20.92], [-4.86, 11.33, 20.99], [-7.7, 12.78, 21.0], [-1.62, 7.17, 21.08], [0.8, 4.02, 22.26], [-7.29, 8.18, 22.24], [-7.87, 10.27, 22.31], [-5.0, 13.74, 22.5], [1.42, 2.03, 22.51], [-7.11, 14.05, 22.52], [2.19, 6.38, 22.63], [-1.21, 3.87, 22.76], [-3.51, 9.82, 22.82], [-9.34, 8.05, 22.87], [1.64, 4.91, 24.04], [4.9, 7.24, 24.24], [-6.48, 8.78, 24.04], [-7.6, 12.82, 24.16], [-7.29, 10.78, 24.25], [-1.6, 6.72, 24.34], [-5.26, 11.2, 24.37], [1.93, 2.84, 24.45], [-0.4, 4.99, 24.48], [-4.49, 9.19, 24.57], [-0.7, 7.84, 25.93], [3.95, 6.15, 25.73], [1.92, 6.11, 25.66], [-0.36, 2.12, 26.03], [-1.4, 3.95, 25.88], [1.47, 8.05, 25.99], [-5.75, 13.28, 26.57], [-9.62, 9.86, 26.16], [-7.53, 9.97, 26.2], [-5.27, 8.14, 26.42], [-3.9, 2.94, 6.95], [-8.21, 6.83, 6.83], [-1.96, 9.31, 6.83], [2.41, 9.03, 6.92], [-1.2, 1.28, 7.13], [-6.88, 5.37, 7.11], [-3.7, 7.36, 7.19], [-2.0, 3.29, 7.14], [-4.96, 4.7, 6.99], [-10.14, 7.32, 7.28], [-2.02, 12.08, 8.31], [1.24, 8.19, 8.33], [0.69, 10.31, 8.47], [-2.15, 5.71, 8.62], [-1.41, 10.08, 8.63], [-4.2, 6.02, 8.57], [-6.32, 6.37, 8.74], [-4.06, 11.95, 8.93], [-0.64, 1.82, 9.0], [-0.83, 8.08, 8.99], [-6.88, 4.88, 10.2], [-3.66, 7.3, 10.25], [2.01, 8.75, 10.23], [-4.75, 4.79, 10.32], [1.22, 10.77, 10.44], [-4.48, 14.79, 10.42], [-2.43, 3.16, 10.5], [-0.94, 10.89, 10.58], [-3.24, 13.06, 10.58], [4.05, 9.17, 10.67], [-9.19, 7.93, 11.81], [-4.46, 6.17, 11.89], [-6.62, 5.99, 11.89], [-3.25, 10.19, 12.06], [-4.26, 12.05, 12.14], [1.42, 8.04, 12.14], [-2.43, 5.88, 12.21], [-1.22, 9.9, 12.38], [0.94, 10.08, 12.38], [3.51, 8.14, 12.46], [-9.74, 6.89, 13.63], [-2.43, 3.02, 13.71], [-4.74, 5.22, 13.72], [-3.25, 12.92, 13.79], [-6.9, 5.31, 13.88], [-1.22, 1.29, 13.88], [-0.94, 11.28, 13.97], [-7.7, 7.31, 14.03], [-2.02, 8.76, 14.04], [-4.46, 3.16, 14.12], [-4.86, 8.03, 15.29], [-1.62, 4.16, 15.37], [-5.01, 14.29, 15.37], [0.67, 9.71, 15.54], [-4.26, 6.03, 15.62], [-1.42, 10.04, 15.62], [-3.51, 10.37, 15.69], [-6.9, 7.89, 15.86], [-6.35, 5.8, 15.86], [-3.66, 4.02, 15.94], [-1.22, 0.86, 17.11], [-0.82, 11.33, 17.19], [-3.66, 12.78, 17.2], [-1.9, 8.8, 17.26], [-4.46, 14.78, 17.35], [1.22, 10.76, 17.35], [-8.11, 7.17, 17.44], [-3.78, 6.84, 17.51], [2.43, 9.03, 17.52], [-7.31, 5.17, 17.6], [-3.51, 3.92, 18.77], [-1.62, 10.19, 18.85], [-0.94, 1.97, 18.85], [-6.09, 6.17, 19.02], [1.42, 8.04, 19.09], [-4.26, 12.05, 19.09], [0.41, 9.9, 19.17], [-4.06, 5.88, 19.34], [-4.74, 14.1, 19.34], [-2.17, 12.15, 19.42], [-4.06, 2.87, 20.59], [-8.11, 7.04, 20.67], [-1.9, 9.24, 20.68], [2.43, 8.9, 20.74], [-1.22, 1.29, 20.83], [-6.9, 5.31, 20.83], [-3.78, 7.27, 20.92], [-2.02, 3.29, 20.99], [-4.86, 4.74, 21.0], [-10.15, 7.17, 21.08], [-2.04, 12.08, 22.3], [1.23, 8.18, 22.3], [0.68, 10.27, 22.36], [-2.17, 5.71, 22.54], [-1.42, 10.04, 22.52], [-4.27, 6.02, 22.55], [-6.36, 6.35, 22.69], [-4.06, 11.91, 22.76], [-0.65, 1.76, 22.85], [-0.82, 8.05, 22.96], [-6.87, 4.87, 24.1], [-3.65, 7.32, 24.24], [2.06, 8.8, 24.18], [-4.74, 4.8, 24.25], [1.2, 10.77, 24.35], [-4.45, 14.86, 24.21], [-2.4, 3.11, 24.4], [-0.94, 10.86, 24.43], [-3.28, 13.14, 24.56], [-1.57, 1.12, 24.58], [-9.29, 7.98, 25.63], [-4.4, 6.25, 25.8], [-6.55, 5.89, 25.94], [-3.3, 10.2, 25.85], [-4.21, 12.02, 25.92], [-7.21, 7.87, 25.7], [-2.43, 5.7, 26.07], [-1.35, 9.79, 26.07], [0.75, 10.06, 26.35], [3.55, 8.12, 26.38], [-6.16, 13.65, 39.25], [-9.0, 7.62, 39.2], [-3.33, 13.64, 36.58], [5.19, 7.62, 36.68], [-6.17, 13.65, 33.95], [-9.01, 7.62, 33.95], [-3.51, 13.63, 31.32], [4.95, 7.66, 31.22], [-5.7, 13.45, 28.88], [-9.06, 7.81, 28.73], [-0.48, 9.63, 39.25], [-3.32, 3.6, 39.2], [2.35, 9.63, 36.58], [-0.49, 11.64, 36.68], [-0.48, 9.63, 33.95], [-3.33, 3.6, 33.95], [2.27, 9.66, 31.39], [-0.82, 11.71, 31.31], [0.45, 10.17, 28.77], [-2.68, 3.96, 28.84], [-0.48, 1.59, 39.25], [2.37, 3.6, 39.2], [-9.01, 9.63, 36.58], [-0.49, 3.6, 36.68], [-0.48, 1.59, 33.95], [2.36, 3.6, 33.95], [-9.35, 9.68, 31.22], [-0.62, 3.87, 31.02], [-1.09, 1.24, 28.18], [1.65, 3.84, 28.71], [-6.16, 5.61, 39.25], [-3.32, 7.62, 39.2], [-3.33, 5.61, 36.58], [-6.17, 7.62, 36.68], [-6.17, 5.61, 33.95], [-3.33, 7.62, 33.95], [-3.67, 5.63, 31.36], [-6.41, 7.81, 31.08], [-6.66, 5.67, 28.36], [-3.85, 7.61, 28.87], [-0.48, 5.61, 39.25], [2.37, 7.62, 39.2], [2.35, 5.61, 36.58], [-0.49, 7.62, 36.68], [-0.48, 5.61, 33.95], [2.36, 7.62, 33.95], [2.33, 5.48, 31.44], [-0.54, 7.56, 31.18], [-1.01, 6.53, 27.98], [2.06, 7.27, 29.01], [-6.16, 9.63, 39.25], [-3.32, 11.64, 39.2], [-3.33, 9.63, 36.58], [-6.17, 11.64, 36.68], [-6.17, 9.63, 33.95], [-3.33, 11.64, 33.95], [-3.37, 9.54, 31.34], [-6.38, 11.34, 31.25], [-6.32, 9.72, 28.19], [-2.96, 11.24, 28.7]], "relaxed_positions_A": [[-6.74, 10.98, 6.95], [0.31, 6.83, 6.83], [0.88, 1.27, 6.83], [-6.11, 9.03, 6.92], [-4.04, 9.32, 7.13], [1.64, 5.37, 7.11], [4.83, 7.36, 7.19], [-4.84, 11.33, 7.14], [-7.8, 12.74, 6.99], [-1.62, 7.32, 7.28], [0.82, 4.05, 8.31], [-7.28, 8.19, 8.33], [-7.83, 10.31, 8.47], [-4.99, 13.75, 8.62], [1.43, 2.04, 8.63], [-7.04, 14.06, 8.57], [2.2, 6.37, 8.74], [-1.22, 3.91, 8.93], [-3.48, 9.86, 9.0], [-9.35, 8.08, 8.99], [1.65, 4.88, 10.2], [4.86, 7.3, 10.25], [-6.51, 8.75, 10.23], [-7.59, 12.83, 10.32], [-7.3, 10.77, 10.44], [-1.64, 6.75, 10.42], [-5.27, 11.19, 10.5], [1.9, 2.85, 10.58], [-0.4, 5.02, 10.58], [-4.48, 9.17, 10.67], [-0.67, 7.93, 11.81], [4.06, 6.17, 11.89], [1.9, 5.99, 11.89], [-0.41, 2.16, 12.06], [-1.42, 4.02, 12.14], [-7.1, 8.04, 12.14], [-5.27, 13.92, 12.21], [-9.74, 9.9, 12.38], [-7.58, 10.08, 12.38], [-5.01, 8.14, 12.46], [-1.22, 6.89, 13.63], [-5.27, 11.06, 13.71], [-7.58, 13.25, 13.72], [-0.41, 4.89, 13.79], [1.62, 5.31, 13.88], [-4.06, 9.33, 13.88], [1.9, 3.25, 13.97], [0.82, 7.31, 14.03], [-10.55, 8.76, 14.04], [-7.31, 11.19, 14.12], [3.66, 8.03, 15.29], [-4.46, 12.2, 15.37], [-2.17, 6.26, 15.37], [-7.85, 9.71, 15.54], [4.26, 6.03, 15.62], [1.42, 2.01, 15.62], [-0.67, 2.34, 15.69], [1.62, 7.89, 15.86], [2.17, 5.8, 15.86], [-6.5, 12.06, 15.94], [-4.06, 8.9, 17.11], [2.02, 3.29, 17.19], [-0.82, 4.74, 17.2], [-10.43, 8.8, 17.26], [-1.62, 6.74, 17.35], [-7.31, 10.76, 17.35], [0.41, 7.17, 17.44], [4.74, 6.84, 17.51], [-6.09, 9.03, 17.52], [1.22, 5.17, 17.6], [-6.35, 11.95, 18.77], [1.22, 2.15, 18.85], [-3.78, 10.0, 18.85], [2.43, 6.17, 19.02], [-7.1, 8.04, 19.09], [-1.42, 4.02, 19.09], [-8.11, 9.9, 19.17], [-6.9, 13.92, 19.34], [-1.9, 6.07, 19.34], [0.67, 4.12, 19.42], [-6.9, 10.91, 20.59], [0.41, 7.04, 20.67], [-10.43, 9.24, 20.68], [-6.09, 8.9, 20.74], [-4.06, 9.33, 20.83], [1.62, 5.31, 20.83], [4.74, 7.27, 20.92], [-4.86, 11.33, 20.99], [-7.7, 12.78, 21.0], [-1.62, 7.17, 21.08], [0.8, 4.01, 22.23], [-7.33, 8.18, 22.3], [-7.88, 10.27, 22.29], [-5.01, 13.74, 22.5], [1.41, 2.0, 22.56], [-7.1, 14.05, 22.55], [2.18, 6.38, 22.6], [-1.21, 3.87, 22.8], [-3.51, 9.81, 22.78], [-9.37, 8.02, 22.87], [1.64, 4.9, 24.04], [4.85, 7.28, 24.18], [-6.54, 8.77, 24.1], [-7.6, 12.81, 24.15], [-7.31, 10.78, 24.27], [-1.6, 6.72, 24.36], [-5.28, 11.19, 24.32], [1.92, 2.83, 24.44], [-0.4, 4.98, 24.46], [-4.49, 9.16, 24.55], [-0.74, 7.89, 25.9], [3.94, 6.19, 25.72], [1.91, 6.15, 25.57], [-0.36, 2.08, 26.02], [-1.35, 3.96, 25.95], [1.43, 8.04, 26.0], [-5.49, 13.61, 26.24], [-9.64, 9.87, 26.19], [-7.53, 10.12, 26.26], [-5.11, 8.13, 26.3], [-3.9, 2.94, 6.95], [-8.21, 6.83, 6.83], [-1.96, 9.31, 6.83], [2.41, 9.03, 6.92], [-1.2, 1.28, 7.13], [-6.88, 5.37, 7.11], [-3.7, 7.36, 7.19], [-2.0, 3.29, 7.14], [-4.96, 4.7, 6.99], [-10.14, 7.32, 7.28], [-2.02, 12.08, 8.31], [1.24, 8.19, 8.33], [0.69, 10.31, 8.47], [-2.15, 5.71, 8.62], [-1.41, 10.08, 8.63], [-4.2, 6.02, 8.57], [-6.32, 6.37, 8.74], [-4.06, 11.95, 8.93], [-0.64, 1.82, 9.0], [-0.83, 8.08, 8.99], [-6.88, 4.88, 10.2], [-3.66, 7.3, 10.25], [2.01, 8.75, 10.23], [-4.75, 4.79, 10.32], [1.22, 10.77, 10.44], [-4.48, 14.79, 10.42], [-2.43, 3.16, 10.5], [-0.94, 10.89, 10.58], [-3.24, 13.06, 10.58], [4.05, 9.17, 10.67], [-9.19, 7.93, 11.81], [-4.46, 6.17, 11.89], [-6.62, 5.99, 11.89], [-3.25, 10.19, 12.06], [-4.26, 12.05, 12.14], [1.42, 8.04, 12.14], [-2.43, 5.88, 12.21], [-1.22, 9.9, 12.38], [0.94, 10.08, 12.38], [3.51, 8.14, 12.46], [-9.74, 6.89, 13.63], [-2.43, 3.02, 13.71], [-4.74, 5.22, 13.72], [-3.25, 12.92, 13.79], [-6.9, 5.31, 13.88], [-1.22, 1.29, 13.88], [-0.94, 11.28, 13.97], [-7.7, 7.31, 14.03], [-2.02, 8.76, 14.04], [-4.46, 3.16, 14.12], [-4.86, 8.03, 15.29], [-1.62, 4.16, 15.37], [-5.01, 14.29, 15.37], [0.67, 9.71, 15.54], [-4.26, 6.03, 15.62], [-1.42, 10.04, 15.62], [-3.51, 10.37, 15.69], [-6.9, 7.89, 15.86], [-6.35, 5.8, 15.86], [-3.66, 4.02, 15.94], [-1.22, 0.86, 17.11], [-0.82, 11.33, 17.19], [-3.66, 12.78, 17.2], [-1.9, 8.8, 17.26], [-4.46, 14.78, 17.35], [1.22, 10.76, 17.35], [-8.11, 7.17, 17.44], [-3.78, 6.84, 17.51], [2.43, 9.03, 17.52], [-7.31, 5.17, 17.6], [-3.51, 3.92, 18.77], [-1.62, 10.19, 18.85], [-0.94, 1.97, 18.85], [-6.09, 6.17, 19.02], [1.42, 8.04, 19.09], [-4.26, 12.05, 19.09], [0.41, 9.9, 19.17], [-4.06, 5.88, 19.34], [-4.74, 14.1, 19.34], [-2.17, 12.15, 19.42], [-4.06, 2.87, 20.59], [-8.11, 7.04, 20.67], [-1.9, 9.24, 20.68], [2.43, 8.9, 20.74], [-1.22, 1.29, 20.83], [-6.9, 5.31, 20.83], [-3.78, 7.27, 20.92], [-2.02, 3.29, 20.99], [-4.86, 4.74, 21.0], [-10.15, 7.17, 21.08], [-2.02, 12.08, 22.26], [1.22, 8.19, 22.33], [0.68, 10.28, 22.32], [-2.16, 5.7, 22.51], [-1.42, 10.06, 22.54], [-4.25, 6.02, 22.57], [-6.35, 6.36, 22.66], [-4.04, 11.92, 22.77], [-0.67, 1.77, 22.82], [-0.81, 8.05, 22.93], [-6.87, 4.91, 24.11], [-3.62, 7.3, 24.17], [2.02, 8.82, 24.16], [-4.73, 4.82, 24.23], [1.22, 10.79, 24.35], [-4.48, 14.8, 24.36], [-2.39, 3.13, 24.43], [-0.92, 10.9, 24.4], [-3.25, 13.11, 24.49], [-1.6, 1.14, 24.59], [-9.21, 8.03, 25.59], [-4.4, 6.25, 25.8], [-6.55, 5.95, 25.94], [-3.26, 10.2, 25.72], [-4.21, 12.0, 25.87], [-7.14, 7.99, 25.9], [-2.41, 5.74, 26.09], [-1.36, 9.86, 26.05], [0.78, 10.11, 26.29], [3.52, 8.14, 26.35], [-6.22, 13.75, 39.28], [-9.06, 7.72, 39.22], [-3.39, 13.74, 36.61], [5.13, 7.72, 36.71], [-6.23, 13.75, 33.98], [-9.07, 7.72, 33.98], [-3.38, 13.7, 31.34], [5.2, 7.71, 31.28], [-5.42, 13.65, 28.63], [-8.89, 7.94, 28.78], [-0.54, 9.73, 39.28], [-3.38, 3.7, 39.22], [2.29, 9.73, 36.61], [-0.55, 11.74, 36.71], [-0.55, 9.73, 33.98], [-3.39, 3.7, 33.98], [2.4, 9.71, 31.41], [-0.69, 11.78, 31.31], [0.6, 10.4, 28.61], [-2.33, 3.84, 28.89], [-0.54, 1.69, 39.28], [2.3, 3.7, 39.22], [-9.07, 9.73, 36.61], [-0.55, 3.7, 36.71], [-0.55, 1.69, 33.98], [2.3, 3.7, 33.98], [-9.31, 9.96, 31.19], [-0.56, 4.05, 31.11], [-1.06, 1.07, 28.16], [1.23, 4.21, 28.58], [-6.22, 5.71, 39.28], [-3.38, 7.72, 39.22], [-3.39, 5.71, 36.61], [-6.23, 7.72, 36.71], [-6.23, 5.71, 33.98], [-3.39, 7.72, 33.98], [-3.7, 5.81, 31.18], [-6.41, 8.01, 30.96], [-6.72, 5.58, 28.37], [-4.19, 8.11, 28.59], [-0.54, 5.71, 39.28], [2.3, 7.72, 39.22], [2.29, 5.71, 36.61], [-0.55, 7.72, 36.71], [-0.55, 5.71, 33.98], [2.3, 7.72, 33.98], [2.68, 5.5, 31.29], [-0.29, 7.6, 31.24], [-1.25, 6.73, 28.03], [1.84, 7.34, 28.97], [-6.22, 9.73, 39.28], [-3.38, 11.74, 39.22], [-3.39, 9.73, 36.61], [-6.23, 11.74, 36.71], [-6.23, 9.73, 33.98], [-3.39, 11.74, 33.98], [-3.16, 9.5, 31.26], [-5.96, 11.56, 31.36], [-6.72, 10.37, 28.43], [-3.07, 11.08, 28.53]], "largest_force_eV_per_A": 0.053}, "notes_on_the_results": {"warnings": ["The joined cell has rearranged, moving an atom of La in LaCd by 1.4 Å, and another search could end elsewhere."]}, "run_times": ["structure search with the learned potential PET-MAD and D3 (300 atoms): 844 s on 16 vCPUs (AMD EPYC).", "r²SCAN+rVV10 potentials and edges of a bulk crystal in our DFT code (40 atoms): 10 s on 16 vCPUs (Intel Xeon).", "HSE06 band edges of a bulk crystal in our DFT code (40 atoms): 41 s on 60 vCPUs (AMD EPYC).", "r²SCAN+rVV10 relaxation of a slab in our DFT code, 5 runs (240 to 300 atoms): 234 to 3,793 s each on 16 vCPUs (AMD EPYC, Intel Xeon).", "r²SCAN+rVV10 single point of a slab in our DFT code, 2 runs (300 atoms): 516 to 593 s each on 60 vCPUs (AMD EPYC, Intel Xeon).", "r²SCAN+rVV10 single point of a slab in our DFT code, 2 runs (240 atoms): 472 to 501 s each on 16 vCPUs (Intel Xeon).", "r²SCAN+rVV10 relaxation of a slab in our DFT code (60 atoms): 484 s on 16 vCPUs (Intel Xeon).", "r²SCAN+rVV10 single point of a slab in our DFT code (60 atoms): 711 s on 16 vCPUs (Intel Xeon)."]}